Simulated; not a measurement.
{"series": "The slip by 1/3[1 1 -2 0] on (0 0 0 1) in AlB2-type crystals", "what_changes": "the crystal", "about": "These values are gathered from the members' own records, and the series may have further members that aren't given here. A pair of members is compared in the methods that have both. The methods disagree on it if two put it in opposite orders, each by more than any stated margin, and it's otherwise too close to tell if one is within that margin. Signs are counted likewise. A percentage is null where the mean size is within the margin. Agreement between methods doesn't show that they're right.", "quantities": [{"quantity": "the highest energy on the straight path, in mJ/m²", "methods_and_checks": ["r²SCAN relaxed a member in the DFT code, with plane waves and PAW, and any other functional is a single point on that structure, scaled to its own volume but for HSE06 and TASK. The energy of slip hasn't been checked against measurements."], "members": [{"member": "TiB2", "r2SCAN": 3774.0, "PBEsol": 3973.0, "RPBE": 3503.0, "LDA": 4128.0}, {"member": "ZrB2", "r2SCAN": 3431.0, "PBEsol": 3585.0, "RPBE": 3239.0, "LDA": 3666.0}, {"member": "HfB2", "r2SCAN": 3596.0, "PBEsol": 3719.0, "RPBE": 3318.0, "LDA": 3835.0}], "agreement": {"margin": 5.0, "all methods": {"on_each_member's_sign": {"agree": 3, "disagree": 0}, "on_each_pair's_order": {"agree": 3, "disagree": 0}}, "PBEsol against r2SCAN": {"on_each_member's_sign": {"agree": 3, "disagree": 0}, "on_each_pair's_order": {"agree": 3, "disagree": 0}, "mean_difference": 159.0, "mean_absolute_difference_as_percent_of_the_mean_size": 4.4, "mean_absolute_difference_in_changes_between_members_as_percent_of_their_mean_size": 22.2}, "RPBE against r2SCAN": {"on_each_member's_sign": {"agree": 3, "disagree": 0}, "on_each_pair's_order": {"agree": 3, "disagree": 0}, "mean_difference": -247.0, "mean_absolute_difference_as_percent_of_the_mean_size": 6.9, "mean_absolute_difference_in_changes_between_members_as_percent_of_their_mean_size": 25.1}, "LDA against r2SCAN": {"on_each_member's_sign": {"agree": 3, "disagree": 0}, "on_each_pair's_order": {"agree": 3, "disagree": 0}, "mean_difference": 276.0, "mean_absolute_difference_as_percent_of_the_mean_size": 7.7, "mean_absolute_difference_in_changes_between_members_as_percent_of_their_mean_size": 34.7}}}, {"quantity": "the highest energy on the path that relaxes sideways, in mJ/m²", "methods_and_checks": ["r²SCAN relaxed a member in the DFT code, with plane waves and PAW, and any other functional is a single point on that structure, scaled to its own volume but for HSE06 and TASK. The energy of slip hasn't been checked against measurements."], "members": [{"member": "TiB2", "r2SCAN": 3260.0, "PBEsol": 3455.0, "RPBE": 3052.0, "LDA": 3586.0}, {"member": "ZrB2", "r2SCAN": 2971.0, "PBEsol": 3123.0, "RPBE": 2821.0, "LDA": 3192.0}, {"member": "HfB2", "r2SCAN": 3089.0, "PBEsol": 3210.0, "RPBE": 2863.0, "LDA": 3308.0}], "agreement": {"margin": 5.0, "all methods": {"on_each_member's_sign": {"agree": 3, "disagree": 0}, "on_each_pair's_order": {"agree": 3, "disagree": 0}}, "PBEsol against r2SCAN": {"on_each_member's_sign": {"agree": 3, "disagree": 0}, "on_each_pair's_order": {"agree": 3, "disagree": 0}, "mean_difference": 156.0, "mean_absolute_difference_as_percent_of_the_mean_size": 5.0, "mean_absolute_difference_in_changes_between_members_as_percent_of_their_mean_size": 25.6}, "RPBE against r2SCAN": {"on_each_member's_sign": {"agree": 3, "disagree": 0}, "on_each_pair's_order": {"agree": 3, "disagree": 0}, "mean_difference": -195.0, "mean_absolute_difference_as_percent_of_the_mean_size": 6.3, "mean_absolute_difference_in_changes_between_members_as_percent_of_their_mean_size": 26.3}, "LDA against r2SCAN": {"on_each_member's_sign": {"agree": 3, "disagree": 0}, "on_each_pair's_order": {"agree": 3, "disagree": 0}, "mean_difference": 255.0, "mean_absolute_difference_as_percent_of_the_mean_size": 8.2, "mean_absolute_difference_in_changes_between_members_as_percent_of_their_mean_size": 37.0}}}]}